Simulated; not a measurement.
{"formula": "Ca2Pd3As3", "space_group": "Immm", "property": "orbital make-up of the electronic states", "method": {"name": "r²SCAN, with Löwdin's projections of the states", "program": "our DFT code", "known_error": "In our tests on 61 crystals, our DFT code and VASP agreed within 0.05 eV on a centre and 1 point on a share nine times in ten, but another choice of orbitals often changes a share by 10 to 60% of itself, and typically moves a centre by 0.1 eV, or by 0.3 for an early metal's d and 0.7 for a metal's p."}, "notes": ["Our DFT code projects the states on free atoms' orbitals, made orthogonal by Löwdin's method, and our own script averages over energy, so counts and shares are approximate.", "A shell's centre is the mean energy of the middle 80% of its filled states, over all its element's atoms, and its marks are the means around their 10% and 90% points. Its count includes its share of the bonds, so a formally empty shell has one too.", "Energies are from the Fermi level, and states are counted down to −12 eV, or −17 for As 4s and As 4p. A shell may have gaps between its marks, so its centre is a mean and needn't be a level. Weight in a distant band can pull a mark far out, and the centre too.", "Densities of states are of both spins, and are converged to about 5%, except beside narrow peaks and in dips. Those at the Fermi level are averaged over about 0.1 eV, so beside a steep edge they take in its tail.", "The rest of the states lies in shells that aren't named, such as most elements' outer s, or in no orbital, as between the atoms. Most metals' empty p shells aren't projected on, so their neighbours' counts and shares take in part of that weight.", "The empty d shell of Ca is projected on for the shares, and not for the counts.", "The d shell of Ca is wide enough to take in part of the neighbours' states, so its weight at the Fermi level can be too high."], "structure": {"cell": {"a": 4.142, "b": 4.282, "c": 35.629}, "sites": [["Ca", "4i", 0, 0, 0.1765], ["Ca", "4j", 0.5, 0, 0.4295], ["Pd", "2a", 0, 0, 0], ["Pd", "2c", 0.5, 0.5, 0], ["Pd", "4j", 0.5, 0, 0.11], ["Pd", "4j", 0.5, 0, 0.2474], ["As", "4i", 0, 0, 0.2891], ["As", "4i", 0, 0, 0.3585], ["As", "4j", 0.5, 0, 0.0417]], "relaxed_in": "r²SCAN", "starting_structure": "a guess, made by putting other elements into another crystal's structure, and relaxing or resizing it with learned potentials"}, "values": {"filled_shells": {"Pd 4d": {"electrons_per_atom": 9.3, "centre_eV": -3.24, "lower_mark_eV": -5.1, "upper_mark_eV": -1.5}, "As 4s": {"electrons_per_atom": 1.7, "centre_eV": -11.55, "lower_mark_eV": -13.1, "upper_mark_eV": -5.8}, "As 4p": {"electrons_per_atom": 4.0, "centre_eV": -3.67, "lower_mark_eV": -6.0, "upper_mark_eV": -0.7}}, "states_at_the_fermi_level_per_eV_per_atom": 0.32, "mean_states_per_eV_per_atom_in_ranges_from_the_fermi_level": {"−1.5 to 0 eV": 0.53, "−0.3 to 0 eV": 0.45, "0 to 0.3 eV": 0.24, "0 to 1.5 eV": 0.29}, "shares_at_the_fermi_level_percent": {"As 4p": 41, "Pd 4d": 35, "Ca 3d": 13, "As 4s": 3, "the rest": 7}, "states_at_the_fermi_level_per_eV_per_atom_of_its_element": {"Ca 3d": 0.17, "Pd 4d": 0.31, "As 4s": 0.025, "As 4p": 0.36}}, "ground_state": {"method": "r²SCAN", "program": "our DFT code", "energy_above_hull_meV_per_atom": 0, "magnetic_order": "none"}, "notes_on_the_results": {"notes": ["Within 1.5 eV of the Fermi level the density of states, per eV and atom and averaged over about 0.1 eV, is highest (0.73) at −1.25 eV. Within 1.5 eV of the Fermi level it is lowest (0.22) at +0.40 eV."]}, "run_times": {"this_property": ["Our DFT code, r²SCAN single point with density of states, 2 runs (16 atoms, 9×9×9 k-mesh, 16×16×16 k-mesh for the density of states): 2.4 to 2.7 min each on 16 vCPUs (AMD EPYC).", "Of these, the runs added for the analysis of the shells (methods run: r²SCAN) used 39 vCPU-minutes.", "Of these, the runs added for the analysis of the Fermi level (methods run: r²SCAN) used 43 vCPU-minutes.", "A calculation may also rest on runs that weren't added for it."]}}